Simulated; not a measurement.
{"material": "I4₁/amd Sn(101) on Fm-3m Rb₂PtCl₆(111)", "family": "metals on semiconductors and insulators", "design": {"substrate": "Rb2PtCl6", "film": "Sn", "fit": 1}, "method": "One abrupt interface between two stoichiometric slabs in vacuum, at 0 K, with the film strained to the substrate. Indices are on the axes of each space group's standard setting. Each crystal was relaxed beforehand in r²SCAN+rVV10 in VASP. The learned potential PET-MAD ranked its faces and endings, and with D3 chose the arrangement, and but for magnetic metals and some other magnets set the film's thinning and inner displacements and each slab's far face, which DFT holds as they are. r²SCAN+rVV10 in our DFT code (PAW, 480 eV, dipole correction) relaxed up to 6 Å on each side of the interface, and the same atoms of each slab alone, for up to three pairs of endings. The values are those of the pair with the highest work of separation less the cost of its two cuts, which is the potential's less what the bare slabs gain in DFT. Band edges are those of the unstrained bulk crystals in HSE06, plus any spin–orbit shift from r²SCAN in VASP, lined up by the atoms' potentials in each slab's middle, and followed to the interface along any field there.", "check_against_measurements": {"summary": "The barriers were compared with published measurements on 249 pairs, whatever face was measured and with a pair's two barriers related by its measured gap, and were 0.45 eV off for electrons and 0.53 for holes (root mean square), with the largest misses on wide gaps. Their differences between two substrates under one metal beat predicting none, though for electrons only narrowly without the gaps of over 5 eV, but those between two metals on one substrate didn't: they were 0.44 eV off against 0.38, though 70% of those measured at 0.2 eV or more had the right sign. The works were compared with those of 62 pairs, mostly from liquid drops on ceramics or glass and then raised by 28% (the median by which the solid metals' calculated surface energies exceed their liquids' measured surface tensions), and were 0.76 J/m² too high on average, most of all on nitrides, SiC and diamond, and their differences were worse than predicting none (1.04 against 0.54 J/m²). The dipole is unchecked. Where two metals' barriers were calculated to differ by 0.65 eV or more, the measured difference was typically a third of that, so a ranking of metals is the calculation's, and may not hold in real contacts. The 25 electron barriers that were calculated at 0.6 eV or less, with 1.5 eV or more for holes, were 0.5 eV too low on average. About a fifth of the library was added after this comparison: most of its magnets, ordered alloys and semimetals, every crystal of over 24 atoms, and those with Pr, Nd or a noble gas. Eleven electron barriers with those metals, seven of them Cr's, were then 0.77 eV off, or 0.43 without Cr on BN, which was 2.2 eV too low. Three more were stopped unfinished.", "properties": {"electron barrier": {"bar": "missed, with an error in a change of substrate of 0.63 eV, against a bar of 0.40 and 1.31 for predicting no change", "least_change_taken_as_resolved": "0.65 eV"}, "hole barrier": {"bar": "missed, with an error in a change of substrate of 0.80 eV, against a bar of 0.40 and 1.71 for predicting no change", "least_change_taken_as_resolved": "0.8 eV"}}, "failed": {"a barrier's change between two metals on one substrate": "an error of 0.44 eV, against a bar of 0.40 and 0.38 for predicting no change", "work of separation": "an error in a change of 1.04 J/m², against a bar of 0.45 and 0.54 for predicting no change"}}, "known_limit": "Against measurements of liquid metals on crystals with a gap, this method's works of separation did worse than predicting no change. They are those of ideal, clean faces, and can be many times the measured ones, above all on diamond, SiC and nitrides. Our DFT code often warns that a k-mesh, which is shifted off Γ, lacks the crystal's symmetry. For 107 bulk crystals with that warning, the HSE06 gaps were within 0.1 eV of VASP's. Its effect on the slabs is untested.", "warnings": ["Nothing tests how far the two crystals would react in time, or whether this interface could be grown. Other faces, endings or oxygen contents can give very different values."], "caution": "Some of these results are doubtful; see the notes after them.", "substrate": {"formula": "Rb2PtCl6", "space_group": "Fm-3m", "lattice_lengths_A": [9.836, 9.836, 9.836], "face": "(111)", "cells_in_the_ending": 1, "outer_planes_before_relaxing": "RbCl₃, Pt at 1.4 Å, RbCl₃ at 2.8 Å", "on_the_relaxed_bare_face": "each element's outermost atom lies at a depth of 0.0 Å for Cl, 0.1 Å for Rb and 1.3 Å for Pt", "hse06_gap_eV": 3.02, "r2scan_rvv10_gap_without_spin_orbit_coupling_eV": 2.03, "spin_orbit_coupling_included": true, "bare_ionisation_energy_eV": 7.38, "bare_electron_affinity_eV": 4.36}, "film": {"formula": "Sn", "space_group": "I4_1/amd", "lattice_lengths_A": [5.836, 5.836, 3.185], "face": "(101)", "cells_in_the_ending": 1, "outer_planes_before_relaxing": "Sn, Sn at 0.7 Å, Sn at 2.8 Å", "note": "The lattice lengths are the unstrained crystal's, and the bare levels the strained film's.", "bare_work_function_eV": 4.15}, "fit": "4 cells of Sn(101) on 2 of Rb₂PtCl₆(111), with [10-1] along [10-1], in 83.8 Å² and 112 atoms; the film is strained by +4.6% and +3.2% in the plane and −3.5% along its normal", "values": {"electron_barrier_eV": 0.49, "hole_barrier_eV": 2.53, "work_of_separation_J_per_m2": 0.33, "shortest_distance_across_A": 3.0, "interface_dipole_eV": -0.7}, "standard_errors": {"electron_barrier_eV": 0.2, "hole_barrier_eV": 0.2, "interface_dipole_eV": 0.2}, "definitions": {"electron_barrier_eV": "The substrate's conduction edge less the Fermi level.", "hole_barrier_eV": "The Fermi level less the substrate's valence edge.", "work_of_separation_J_per_m2": "The energy to part the interface into two relaxed slabs, with the film still strained.", "shortest_distance_across_A": "The shortest distance between an atom of the substrate and one of the film.", "interface_dipole_eV": "How far joining raises the film's levels against the substrate's, from where a common vacuum level puts them.", "standard_errors": "Rough allowances for tied endings, a field in a slab, charge in r²SCAN's bands or a semimetal's gap on the k-mesh. They aren't statistical, and leave out the method's own error."}, "search": ["the learned potential PET-MAD, with D3's dispersion, relaxed 32 placings, and has a work of separation of 0.38 J/m² for this one", "Rb₂PtCl₆ ends, before relaxing and in one cell of its face, in RbCl₃, Pt at 1.4 Å, RbCl₃ at 2.8 Å", "Sn ends, before relaxing and in one cell of its face, in Sn, Sn at 0.7 Å, Sn at 2.8 Å"], "other_endings": [], "bonding": "shortest distance across 3.00 Å (Sn–Cl, the film's atom first); contacts within 1.17 times their covalent radii and 0.7 Å of both atoms' shortest: Sn–Rb 4.8 per nm² at 3.81–4.13 Å", "structure": {"cell_A": [[6.955, 0.0, 0.0], [0.0, 12.046, 0.0], [0.0, 0.0, 48.0]], "symbols": "Rb Cl Cl Cl Pt Cl Cl Cl Rb Rb Cl Cl Cl Pt Cl Cl Cl Rb Rb Cl Cl Cl Pt Cl Cl Cl Rb Rb Cl Cl Cl Pt Cl Cl Cl Rb Rb Cl Cl Cl Pt Cl Cl Cl Rb Rb Cl Cl Cl Pt Cl Cl Cl Rb Rb Cl Cl Cl Pt Cl Cl Cl Rb Rb Cl Cl Cl Pt Cl Cl Cl Rb Sn Sn Sn Sn Sn Sn Sn Sn Sn Sn Sn Sn Sn Sn Sn Sn Sn Sn Sn Sn Sn Sn Sn Sn Sn Sn Sn Sn Sn Sn Sn Sn Sn Sn Sn Sn Sn Sn Sn Sn", "substrate_atoms": 72, "positions_from_the_learned_potential_A": [[0.01, 4.01, 7.27], [5.3, 0.96, 7.16], [3.48, 4.11, 7.16], [1.66, 0.96, 7.16], [0.0, 0.0, 8.51], [5.12, 5.08, 9.87], [0.0, 1.9, 9.88], [1.84, 5.07, 9.87], [3.48, 2.01, 9.97], [0.0, 0.0, 12.82], [1.83, 2.96, 12.89], [3.48, 0.1, 12.89], [5.13, 2.96, 12.89], [3.48, 2.01, 14.24], [5.13, 1.06, 15.58], [3.48, 3.91, 15.58], [1.83, 1.06, 15.58], [0.0, 4.02, 15.65], [3.48, 2.01, 18.49], [5.31, 4.97, 18.57], [0.0, 2.11, 18.57], [1.65, 4.97, 18.57], [6.95, 4.02, 19.91], [1.65, 3.06, 21.26], [0.0, 5.92, 21.26], [5.31, 3.06, 21.26], [0.0, 0.0, 21.33], [6.95, 4.0, 24.03], [5.29, 0.93, 24.35], [3.48, 4.13, 24.33], [1.6, 0.95, 24.33], [6.94, 0.0, 25.72], [5.08, 5.06, 27.17], [6.93, 1.92, 27.11], [1.74, 5.06, 27.03], [3.44, 2.02, 26.75], [3.48, 10.04, 7.27], [1.82, 6.98, 7.16], [0.0, 10.14, 7.16], [5.14, 6.98, 7.16], [3.48, 6.02, 8.51], [1.64, 11.1, 9.87], [3.48, 7.92, 9.88], [5.32, 11.1, 9.87], [0.0, 8.03, 9.97], [3.48, 6.02, 12.82], [5.31, 8.98, 12.89], [6.95, 6.13, 12.89], [1.65, 8.98, 12.89], [6.95, 8.03, 14.24], [1.65, 7.08, 15.58], [0.0, 9.94, 15.58], [5.31, 7.08, 15.58], [3.48, 10.04, 15.65], [6.95, 8.03, 18.49], [1.83, 10.99, 18.57], [3.48, 8.13, 18.57], [5.13, 10.99, 18.57], [3.48, 10.04, 19.91], [5.13, 9.09, 21.26], [3.48, 11.94, 21.26], [1.83, 9.09, 21.26], [3.48, 6.02, 21.33], [3.48, 10.03, 24.03], [1.85, 6.97, 24.29], [6.94, 10.16, 24.34], [5.13, 6.95, 24.35], [3.47, 6.03, 25.71], [1.7, 11.07, 27.06], [3.45, 7.96, 27.06], [5.29, 11.07, 27.13], [0.02, 8.02, 26.77], [5.62, 11.15, 40.84], [1.64, 11.15, 40.55], [3.82, 11.15, 38.36], [0.01, 11.14, 37.94], [2.18, 11.14, 35.73], [5.25, 11.14, 35.13], [0.48, 11.14, 33.01], [3.57, 11.14, 32.53], [5.76, 11.14, 30.28], [1.75, 11.16, 29.93], [5.62, 5.13, 40.84], [1.64, 5.13, 40.55], [3.82, 5.12, 38.36], [0.01, 5.12, 37.94], [2.18, 5.12, 35.73], [5.25, 5.12, 35.13], [0.48, 5.12, 33.0], [3.58, 5.12, 32.51], [5.77, 5.11, 30.27], [1.78, 5.11, 29.92], [2.14, 2.12, 40.84], [5.12, 2.11, 40.55], [0.35, 2.11, 38.36], [3.48, 2.11, 37.94], [5.66, 2.11, 35.73], [1.77, 2.11, 35.13], [3.95, 2.11, 32.96], [0.15, 2.11, 32.5], [2.31, 2.11, 30.37], [5.33, 2.09, 30.06], [2.14, 8.14, 40.84], [5.12, 8.14, 40.55], [0.35, 8.13, 38.36], [3.48, 8.13, 37.94], [5.66, 8.13, 35.73], [1.77, 8.13, 35.13], [3.95, 8.13, 32.96], [0.16, 8.13, 32.51], [2.26, 8.13, 30.3], [5.23, 8.13, 30.1]], "relaxed_positions_A": [[0.01, 4.01, 7.27], [5.3, 0.96, 7.16], [3.48, 4.11, 7.16], [1.66, 0.96, 7.16], [0.0, 0.0, 8.51], [5.12, 5.08, 9.87], [0.0, 1.9, 9.88], [1.84, 5.07, 9.87], [3.48, 2.01, 9.97], [0.0, 0.0, 12.82], [1.83, 2.96, 12.89], [3.48, 0.1, 12.89], [5.13, 2.96, 12.89], [3.48, 2.01, 14.24], [5.13, 1.06, 15.58], [3.48, 3.91, 15.58], [1.83, 1.06, 15.58], [0.0, 4.02, 15.65], [3.48, 2.01, 18.49], [5.31, 4.97, 18.57], [0.0, 2.11, 18.57], [1.65, 4.97, 18.57], [6.95, 4.02, 19.91], [1.65, 3.06, 21.26], [0.0, 5.92, 21.26], [5.31, 3.06, 21.26], [0.0, 0.0, 21.33], [6.94, 4.01, 24.14], [5.29, 0.94, 24.25], [3.48, 4.12, 24.24], [1.62, 0.95, 24.24], [6.95, -0.0, 25.63], [5.1, 5.05, 27.06], [6.95, 1.92, 27.02], [1.77, 5.06, 26.97], [3.46, 2.0, 26.68], [3.48, 10.04, 7.27], [1.82, 6.98, 7.16], [0.0, 10.14, 7.16], [5.14, 6.98, 7.16], [3.48, 6.02, 8.51], [1.64, 11.1, 9.87], [3.48, 7.92, 9.88], [5.32, 11.1, 9.87], [0.0, 8.03, 9.97], [3.48, 6.02, 12.82], [5.31, 8.98, 12.89], [6.95, 6.13, 12.89], [1.65, 8.98, 12.89], [6.95, 8.03, 14.24], [1.65, 7.08, 15.58], [0.0, 9.94, 15.58], [5.31, 7.08, 15.58], [3.48, 10.04, 15.65], [6.95, 8.03, 18.49], [1.83, 10.99, 18.57], [3.48, 8.13, 18.57], [5.13, 10.99, 18.57], [3.48, 10.04, 19.91], [5.13, 9.09, 21.26], [3.48, 11.94, 21.26], [1.83, 9.09, 21.26], [3.48, 6.02, 21.33], [3.48, 10.02, 24.13], [1.83, 6.98, 24.21], [6.95, 10.14, 24.25], [5.14, 6.96, 24.26], [3.47, 6.02, 25.62], [1.69, 11.07, 26.99], [3.46, 7.95, 26.98], [5.3, 11.07, 27.02], [0.02, 8.01, 26.72], [5.67, 11.16, 40.98], [1.68, 11.16, 40.69], [3.87, 11.15, 38.51], [0.05, 11.15, 38.08], [2.22, 11.15, 35.87], [5.3, 11.15, 35.28], [0.48, 11.15, 32.98], [3.59, 11.15, 32.63], [5.73, 11.15, 30.26], [1.78, 11.16, 29.98], [5.67, 5.13, 40.98], [1.68, 5.13, 40.69], [3.87, 5.13, 38.51], [0.05, 5.13, 38.08], [2.22, 5.12, 35.87], [5.3, 5.12, 35.28], [0.49, 5.13, 32.97], [3.63, 5.13, 32.62], [5.74, 5.13, 30.24], [1.79, 5.12, 29.97], [2.19, 2.12, 40.98], [5.16, 2.12, 40.69], [0.39, 2.12, 38.51], [3.53, 2.12, 38.08], [5.7, 2.11, 35.87], [1.82, 2.11, 35.28], [3.96, 2.12, 32.96], [0.18, 2.12, 32.6], [2.25, 2.12, 30.3], [5.29, 2.11, 30.08], [2.19, 8.15, 40.98], [5.16, 8.14, 40.69], [0.39, 8.14, 38.51], [3.53, 8.14, 38.08], [5.7, 8.14, 35.87], [1.82, 8.14, 35.28], [3.97, 8.14, 32.99], [0.17, 8.14, 32.61], [2.2, 8.14, 30.23], [5.2, 8.14, 30.12]], "largest_force_eV_per_A": 0.056}, "notes_on_the_results": {"warnings": ["The Fermi level has reached r²SCAN's own conduction band, whose carriers hold it back, so the barriers are less sure. The edges are read just behind the relaxed atoms."]}, "run_times": ["structure search with the learned potential PET-MAD and D3 (112 atoms): 146 s on 16 vCPUs (Intel Xeon).", "r²SCAN+rVV10 potentials and edges of a bulk crystal in our DFT code (9 atoms): 17 s on 16 vCPUs (Intel Xeon).", "HSE06 band edges of a bulk crystal in our DFT code (9 atoms): 9 s on 16 vCPUs (AMD EPYC).", "r²SCAN+rVV10 relaxation of a slab in our DFT code, 3 runs (40 to 112 atoms): 41 to 205 s each on 16 vCPUs (AMD EPYC).", "r²SCAN+rVV10 single point of a slab in our DFT code (112 atoms): 208 s on 60 vCPUs (Intel Xeon).", "r²SCAN+rVV10 single point of a slab in our DFT code, 2 runs (40 to 72 atoms): 51 to 77 s each on 16 vCPUs (AMD EPYC)."]}